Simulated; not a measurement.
{"property": "local vibrational modes of a defect", "host": "zinc-blende GaP", "formula": "GaP", "defect": "a vacancy of P paired with an interstitial H", "symbol": "v_P–H_i", "charge": "+2", "space_group_of_the_host": "F-43m", "series": ["Local modes of an interstitial H paired with another defect, in zinc-blende GaP", "Local modes of v_P–H_i in zinc-blende GaP, by charge", "Local modes of v_P–H_i(+2) across hosts"], "method": "Every value is calculated by DFT, and not measured, in the plane-wave PAW program VASP 6.6.1, and is in the meta-GGA r²SCAN unless it's under another method's name. The cell has 64 sites, on the lattice of r²SCAN in our DFT code, with a shifted 2×2×2 k-mesh, a cutoff of 500 eV and the PAW files Ga_d_GW, H_GW and P_GW. Its charge has a uniform background, and its forces no correction for that. Each run began with a rough one in PBEsol, from neutral atoms, whose mismatch in charge can set off a BRMIX warning there. The form and spin that it starts from were the lowest at this charge in HSE06, in a search of many sites, shapes and spins in our DFT code, on an earlier build, in which this charge is stable for some Fermi levels. That leaves out states whose carrier spreads into the host's bands. Such a search misses a lower form in about 4% of cases. r²SCAN relaxed that start, and moved the light atom (H#1) by ±0.02 Å along three axes. The other force constants began as the perfect supercell's in r²SCAN, with guessed springs for new bonds. Those that a local mode needs were then calculated, by further moves along it, until at least 95% of it lay along calculated moves. That analysis is by our own code. To compare methods, r²SCAN, the screened hybrid HSE06 and the GGAs PBEsol and RPBE were each set to relax the defect in a cell of 64 sites with one k-point, and to move it there along the highest of those modes, up to three (only the highest of a degenerate set), allowing for a small change in their shape. All keep that one lattice. Each method's own would change its values. A stretch's anharmonic levels solve Schrödinger's equation on r²SCAN's curve along that mode alone. That leaves out its coupling to bends, rotation and the neighbours' own motion, which matters most for H between two atoms or in a strong hydrogen bond. There is no dispersion term, spin–orbit coupling, temperature or zero-point expansion of the lattice.", "lab_check": "For modes of H, r²SCAN passed a check against 43 measured lines, mostly stretches, in Si, Ge, III–V and II–VI compounds and oxides. Taking the anharmonic fundamental where one is given, it was 3.3% off on average and 12% at worst, and its changes between defects in one host were 15% off, with the right sign in all 61 that were over 3%. Ten of those stretches have only a harmonic value, which was 5% too high on average. With the same anharmonic shifts, HSE06 was about 4% off (mostly too high), PBEsol 6% (mostly too low) and RPBE 3%. Over both H and heavier atoms, 45 isotope shifts were 4.6% off. Most of the measured lines were read in abstracts, reviews and tables, and no mode in a gap of the host's bands was among them.", "known_error": "No larger cell was tried in this host. In silicon, a cell of this size with this k-mesh mostly gave wavenumbers up to 3% lower than one of 216 sites, and another structure for H beside Pt or Ag. Harder PAW files at 950 eV changed 115 defects' modes by 0.5% on average and 7% at most. Moving every atom changed three defects' by at most 0.2%. A mode near a band's edge can count as local in one cell and not in another, and one can be missed if it's weakly localised, above all in a gap, or if it lies mostly on a displaced neighbour. Under 1,000 cm⁻¹ HSE06's values, which come from its forces, are now and then rough. ", "definitions": "A local mode here lies outside the perfect crystal's phonon bands (over 1% above their top, or in a gap and 2.5% clear of them), and has at least 30% of its kinetic energy on the light atoms and their neighbours. The defect's other atoms may have modes of their own, which are given apart, and only where they were calculated and lie over 2% above the bands. The point group is that of the atoms within about 3 Å of the defect, to 0.05 Å. Modes that it makes degenerate are given as one, at their mean, since the cell's shape and its k-points can split them, and can lower the point group too. Wavenumbers are harmonic unless they're called anharmonic, and are for each element's commonest isotope. Whether a mode shows in infrared absorption or Raman scattering isn't calculated. A light atom's force constants and own wavenumbers are with every other atom held, along its three principal axes, and aren't lines of a spectrum. Its quartiles are those of the wavenumbers among which its kinetic energy along that axis is shared once all atoms move. Inside the host's bands these are rough, since they rest mostly on the perfect crystal's force constants, and are no sharp lines. A small v is a vacancy.", "structure_in_r²SCAN": {"shape": "One H lies between the sites, with 1 Ga at 1.63 Å. A 4-fold site of P is empty, 0.64 Å from the H.", "point_group": "C3v", "atoms_Å": {"H#1": "0.000 0.000 0.000", "Ga#2": "0.940 0.939 -0.939"}, "largest_force_left_eV/Å": 0.01}, "electrons_in_r²SCAN": {"net_spin_μB": 0, "least_gap_within_one_spin_at_the_k_point_eV": 1.49, "energies_of_other_net_spins_above_it_unrelaxed_with_64_sites_and_one_k_point_eV": {"2 μB": 1.8}}, "top_of_the_host's_phonon_bands_in_r²SCAN": "398 cm⁻¹, from the force constants of a perfect cell of 216 sites. Those lack the long-range field of the longest longitudinal optical waves, which may lie higher, or in a gap. Without that field a gap among the optical bands can also close, and a mode in it then isn't listed.", "local_modes": [{"r²SCAN_wavenumber_cm⁻¹": 1551, "degeneracy": 1, "lies": "290% above the host's phonon bands", "motion": "It mainly stretches Ga#2–H#1.", "shares_of_its_kinetic_energy": {"H#1": 0.99}, "moves_for_a_longest_of_1": {"H#1": "-0.58 -0.58 0.58"}, "changes_of_bonds_with_those_moves": {"H#1–Ga#2": 1.01}, "direction_of_H#1's_move": "0° from a ⟨111⟩ direction", "isotopes_in_r²SCAN": [{"change": "D in place of H at H#1", "wavenumber_cm⁻¹": 1104, "shift_cm⁻¹": -447.2, "ratio_of_H's_to_D's": 1.405}], "anharmonic_in_r²SCAN": {"fundamental_cm⁻¹": 1445, "change_from_the_harmonic_%": -6.8, "first_overtone_cm⁻¹": 2786, "fundamental_with_D_cm⁻¹": 1050, "ratio_of_H's_to_D's": 1.376, "change_in_Ga#2–H#1_in_Å_and_energy_in_eV": ["-0.376 1.248", "-0.188 0.220", "0.000 0.000", "0.188 0.112", "0.376 0.333", "0.565 0.563", "0.753 0.766"], "notes": ["Of the terms that are left out, the neighbours' giving way to its mean pull would by itself lower it by roughly 1%."]}, "by_method_with_64_sites_and_one_k_point_cm⁻¹": {"r²SCAN": 1541, "HSE06": 1527, "PBEsol": 1469, "RPBE": 1433}, "methods'_range_as_%_of_their_mean": 7.2}, {"r²SCAN_wavenumber_cm⁻¹": 543, "degeneracy": 2, "split_in_this_cell_into_cm⁻¹": [545, 542], "lies": "37% above the host's phonon bands", "motion": "H#1 moves across its bond to Ga#2: a bend, or wag.", "shares_of_its_kinetic_energy": {"H#1": 0.93}, "isotopes_in_r²SCAN": [{"change": "D in place of H at H#1", "no_value": "It then mixes with other modes, or no longer counts as local."}], "by_method_with_64_sites_and_one_k_point_cm⁻¹": {"r²SCAN": 532, "HSE06": 527, "PBEsol": 479, "RPBE": 502}, "methods'_range_as_%_of_their_mean": 10.5}], "light_atoms_in_r²SCAN": [{"atom": "H#1", "neighbours_Å": {"Ga#2": 1.627}, "principal_axes": [{"axis": "-0.58 -0.58 0.58", "force_constant_eV/Å²": 8.81, "own_wavenumber_cm⁻¹": 1542, "quartiles_cm⁻¹": [1550, 1550, 1550]}, {"axis": "0.35 0.46 0.81", "force_constant_eV/Å²": 1.05, "own_wavenumber_cm⁻¹": 532, "quartiles_cm⁻¹": [540, 540, 540]}, {"axis": "-0.74 0.67 -0.06", "force_constant_eV/Å²": 1.04, "own_wavenumber_cm⁻¹": 529, "quartiles_cm⁻¹": [540, 540, 540]}], "harmonic_zero_point_energy_saved_by_D_meV": 47}], "bonds_by_method_with_64_sites_and_one_k_point_Å": {"H#1–Ga#2": {"r²SCAN": 1.629, "HSE06": 1.633, "PBEsol": 1.641, "RPBE": 1.651}}, "host_crystal": {"primitive_cell_Å": ["2.7260 -2.7260 0.0000", "-2.7260 0.0000 -2.7260", "2.7260 2.7260 0.0000"], "supercell_matrices": {"64 sites": [[-2, -4, -2], [-2, 0, 2], [-2, 0, -2]]}}, "run_times": ["r²SCAN relaxation, force constants and local modes, in VASP, in the small cell, on a 2×2×2 k-mesh (64 atoms): 3,141 s on 32 vCPUs (AMD EPYC).", "r²SCAN relaxation and displacements, in VASP, in the small cell (64 atoms): 1,197 s on 16 vCPUs (Intel Xeon).", "HSE06 relaxation and displacements, in VASP, in the small cell (64 atoms): 1,226 s on 32 vCPUs (AMD EPYC).", "PBEsol relaxation and displacements, in VASP, in the small cell (64 atoms): 430 s on 16 vCPUs (AMD EPYC).", "RPBE relaxation and displacements, in VASP, in the small cell (64 atoms): 422 s on 16 vCPUs (AMD EPYC).", "r²SCAN single point at another spin, in VASP, in the small cell (64 atoms): 236 s on 16 vCPUs (AMD EPYC)."]}